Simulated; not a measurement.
{"material": "Pnma YCuS₂(100) on Pmc2₁ InGaN₂(010) [wurtzite (10-10)]", "family": "junctions of semiconductors and insulators", "design": {"substrate": "InGaN2", "film": "YCuS2", "fit": 1}, "method": "One abrupt interface between two stoichiometric slabs in vacuum, at 0 K, with the film strained to the substrate. Indices are on the axes of each space group's standard setting. Each crystal was relaxed beforehand in r²SCAN+rVV10 in VASP. The learned potential PET-MAD ranked its faces and endings, and with D3 chose the arrangement, and but for magnetic metals and some other magnets set the film's thinning and inner displacements and each slab's far face, which DFT holds as they are. r²SCAN+rVV10 in our DFT code (PAW, 480 eV, dipole correction) relaxed up to 6 Å on each side of the interface, and the same atoms of each slab alone, for up to three pairs of endings. The values are those of the pair with the highest work of separation less the cost of its two cuts, which is the potential's less what the bare slabs gain in DFT. Band edges are those of the unstrained bulk crystals in HSE06, plus any spin–orbit shift from r²SCAN in VASP, lined up by the atoms' potentials in each slab's middle, and followed to the interface along any field there.", "check_against_measurements": {"summary": "The valence offsets were compared with published measurements on 103 pairs, whatever face was measured, and the conduction offsets on 40, many of them derived from measured gaps. They were 0.91 and 0.93 eV off (root mean square). Half of the valence offsets were within 0.38 eV, but 19 missed by over 1 eV, and the worst by 3.9 eV. Sorted afterwards, those with a face that is said to be made neutral by a partly filled plane, or with a warning of a field, did no better than predicting no change, and those with a gap of over 6 eV were about 1.2 eV off. The work and the dipole are unchecked. About a fifth of the library was added after this comparison: most of its magnets, ordered alloys and semimetals, every crystal of over 24 atoms, and those with Pr, Nd or a noble gas.", "properties": {"valence offset": {"bar": "missed, with a mean error in a change of 0.92 eV, against a bar of 0.35 and 1.76 for predicting no change", "least_change_taken_as_resolved": "0.95 eV"}, "conduction offset": {"bar": "missed, with a mean error in a change of 0.70 eV, against a bar of 0.35 and 1.42 for predicting no change", "least_change_taken_as_resolved": "0.95 eV"}}}, "warnings": ["Under this face, InGaN₂'s ordered cell has planes with unlike shares of In and Ga, where a random alloy's are alike. So its bare levels and the values belong to this ordering and ending, and needn't be the alloy's.", "InGaN₂ is a small ordered cell, which stands for a crystal whose mixed atoms are usually disordered. Its gap and band edges may differ from a random one's by a few tenths of an eV.", "Nothing tests how far the two crystals would react in time, or whether this interface could be grown. Other faces, endings or oxygen contents can give very different values."], "caution": "Some of these results are doubtful; see the notes after them.", "substrate": {"formula": "InGaN2", "space_group": "Pmc2_1", "lattice_lengths_A": [3.341, 5.848, 5.45], "face": "(010)", "cells_in_the_ending": 1, "outer_planes_before_relaxing": "InN, GaN at 1.0 Å, GaN at 2.8 Å", "on_the_relaxed_bare_face": "each element's outermost atom lies at a depth of 0.0 Å for N, 0.2 Å for In and 0.8 Å for Ga", "hse06_gap_eV": 1.59, "r2scan_rvv10_gap_without_spin_orbit_coupling_eV": 0.82, "spin_orbit_coupling_included": true, "bare_ionisation_energy_eV": 5.82, "bare_electron_affinity_eV": 4.23}, "film": {"formula": "YCuS2", "space_group": "Pnma", "lattice_lengths_A": [13.398, 3.93, 6.229], "face": "(100)", "cells_in_the_ending": 1, "outer_planes_before_relaxing": "S, Y at 0.9 Å, CuS at 2.2 Å", "on_the_relaxed_bare_face": "each element's outermost atom lies at a depth of 0.0 Å for S, 1.1 Å for Y and 2.1 Å for Cu", "note": "The lattice lengths are the unstrained crystal's, and the bare levels the strained film's.", "hse06_gap_eV": 2.65, "r2scan_rvv10_gap_without_spin_orbit_coupling_eV": 1.89, "spin_orbit_coupling_included": true, "bare_ionisation_energy_eV": 6.29, "bare_electron_affinity_eV": 3.64}, "fit": "3 cells of YCuS₂(100) on 4 of InGaN₂(010), with [001] along [10-1], in 72.8 Å² and 200 atoms; the film is strained by +3.6% and −4.2% in the plane and +0.1% along its normal", "values": {"valence_offset_eV": 0.66, "conduction_offset_eV": 1.72, "work_of_separation_J_per_m2": 1.41, "shortest_distance_across_A": 2.28, "interface_dipole_eV": 1.13, "alignment": "staggered (type II), with the lower conduction edge in InGaN₂ and the higher valence edge in YCuS₂"}, "standard_errors": {}, "definitions": {"valence_offset_eV": "The film's valence edge less the substrate's.", "conduction_offset_eV": "The film's conduction edge less the substrate's.", "work_of_separation_J_per_m2": "The energy to part the interface into two relaxed slabs, with the film still strained.", "shortest_distance_across_A": "The shortest distance between an atom of the substrate and one of the film.", "interface_dipole_eV": "How far joining raises the film's levels against the substrate's, from where a common vacuum level puts them."}, "search": ["the learned potential PET-MAD, with D3's dispersion, relaxed 32 placings of 2 pairs of endings, and has a work of separation of 1.40 J/m² for this one", "InGaN₂ ends, before relaxing and in one cell of its face, in InN, GaN at 1.0 Å, GaN at 2.8 Å", "YCuS₂ ends, before relaxing and in one cell of its face, in S, Y at 0.9 Å, CuS at 2.2 Å", "InGaN₂'s indices are on its ordered cell's axes, and its (010) is the (10-10) face of its parent wurtzite"], "other_endings": ["in the same DFT with InGaN₂ ending in GaN, InN at 1.0 Å, which ranks 0.23 J/m² behind: valence offset +1.10 eV, conduction offset +2.16 eV, dipole +0.83 eV and work of separation 1.22 J/m², with a bare ionisation energy of 6.56 eV for InGaN₂ and S–Ga nearest across (its joined cell's furthest atom, of Y, moved 2.68 Å; less sure, for charge in r²SCAN's own bands and a rearranged joined cell)"], "bonding": "shortest distance across 2.28 Å (Y–N, the film's atom first); contacts within 1.17 times their covalent radii and 0.7 Å of both atoms' shortest: Y–N 5.5 per nm² at 2.28–2.46 Å, S–In 6.9 per nm² at 2.55–2.74 Å, Y–Ga 1.4 per nm² at 2.97 Å", "structure": {"cell_A": [[3.341, 5.45, 0.0], [-10.023, 5.45, 0.0], [0.0, 0.0, 56.0]], "symbols": "In N Ga N N Ga N In In N Ga N N Ga N In In N Ga N N Ga N In In N Ga N N Ga N In In N Ga N N Ga N In In N Ga N N Ga N In In N Ga N N Ga N In In N Ga N N Ga N In In N Ga N N Ga N In In N Ga N N Ga N In In N Ga N N Ga N In In N Ga N N Ga N In In N Ga N N Ga N In In N Ga N N Ga N In In N Ga N N Ga N In In N Ga N N Ga N In S Y Cu S S Cu Y S S Y Cu S S Cu Y S S Y Cu S S Cu Y S S Y Cu S S Cu Y S S Y Cu S S Cu Y S S Y Cu S S Cu Y S S Y Cu S S Cu Y S S Y Cu S S Cu Y S S Y Cu S S Cu Y S", "substrate_atoms": 128, "positions_from_the_learned_potential_A": [[-6.68, 10.7, 7.29], [-6.68, 8.67, 7.07], [-5.01, 8.16, 7.91], [-5.01, 6.23, 8.11], [-5.01, 8.95, 9.76], [-8.35, 5.43, 9.93], [-6.68, 6.02, 10.78], [-6.68, 8.19, 10.83], [-6.68, 10.9, 12.86], [-6.68, 8.73, 12.93], [-5.01, 8.17, 13.84], [-5.01, 6.22, 13.94], [-5.01, 8.95, 15.62], [-8.35, 5.44, 15.72], [-6.68, 6.0, 16.62], [-6.68, 8.17, 16.69], [-6.68, 10.9, 18.71], [-6.68, 8.73, 18.78], [-5.01, 8.17, 19.69], [-5.01, 6.22, 19.79], [-5.01, 8.95, 21.46], [-8.35, 5.44, 21.56], [-6.68, 6.0, 22.47], [-6.68, 8.17, 22.54], [3.3, 5.46, 24.54], [-6.69, 8.74, 24.58], [-5.04, 8.14, 25.44], [-5.03, 6.2, 25.68], [-5.12, 8.96, 27.16], [-8.4, 5.43, 27.27], [-6.85, 5.86, 28.4], [-6.72, 8.05, 28.3], [-6.68, 5.25, 7.29], [-3.34, 8.67, 7.07], [-1.67, 8.16, 7.91], [-1.67, 6.23, 8.11], [-5.01, 3.5, 9.76], [-5.01, 5.43, 9.93], [-3.34, 6.02, 10.78], [-3.34, 8.19, 10.83], [-6.68, 5.45, 12.86], [-3.34, 8.73, 12.93], [-1.67, 8.17, 13.84], [-1.67, 6.22, 13.94], [-5.01, 3.5, 15.62], [-5.01, 5.44, 15.72], [-3.34, 6.0, 16.62], [-3.34, 8.17, 16.69], [-6.68, 5.45, 18.71], [-3.34, 8.73, 18.78], [-1.67, 8.17, 19.69], [-1.67, 6.22, 19.79], [-5.01, 3.5, 21.46], [-5.01, 5.44, 21.56], [-3.34, 6.0, 22.47], [-3.34, 8.17, 22.54], [-6.67, 5.43, 24.54], [-3.32, 8.7, 24.64], [-4.97, 2.73, 25.55], [-1.65, 6.25, 25.71], [-4.95, 3.54, 27.39], [-5.06, 5.49, 27.52], [-3.33, 6.1, 28.37], [-3.43, 8.24, 28.15], [-0.0, 5.25, 7.29], [0.0, 3.22, 7.07], [-8.35, 8.16, 7.91], [-8.35, 6.23, 8.11], [1.67, 3.5, 9.76], [1.67, 5.43, 9.93], [0.0, 0.57, 10.78], [0.0, 2.74, 10.83], [-0.0, 5.45, 12.86], [0.0, 3.28, 12.93], [-8.35, 8.17, 13.84], [-8.35, 6.22, 13.94], [1.67, 3.5, 15.62], [1.67, 5.44, 15.72], [-0.0, 0.55, 16.62], [-0.0, 2.72, 16.69], [-0.0, 5.45, 18.71], [0.0, 3.28, 18.78], [-8.35, 8.17, 19.69], [-8.35, 6.22, 19.79], [1.67, 3.5, 21.46], [1.67, 5.44, 21.56], [-0.0, 0.55, 22.47], [-0.0, 2.72, 22.54], [0.0, 5.47, 24.58], [-0.01, 3.3, 24.6], [1.66, 2.74, 25.46], [-8.37, 6.25, 25.55], [1.68, 3.51, 27.23], [1.71, 5.44, 27.47], [0.05, 0.48, 28.4], [0.02, 2.65, 28.28], [-3.34, 5.25, 7.29], [-3.34, 3.22, 7.07], [-1.67, 2.71, 7.91], [1.67, 6.23, 8.11], [-1.67, 3.5, 9.76], [-1.67, 5.43, 9.93], [0.0, 6.02, 10.78], [-3.34, 2.74, 10.83], [-3.34, 5.45, 12.86], [-3.34, 3.28, 12.93], [-1.67, 2.72, 13.84], [1.67, 6.22, 13.94], [-1.67, 3.5, 15.62], [-1.67, 5.44, 15.72], [0.0, 6.0, 16.62], [-3.34, 2.72, 16.69], [-3.34, 5.45, 18.71], [-3.34, 3.28, 18.78], [-1.67, 2.72, 19.69], [1.67, 6.22, 19.79], [-1.67, 3.5, 21.46], [-1.67, 5.44, 21.56], [0.0, 6.0, 22.47], [-3.34, 2.72, 22.54], [-3.32, 5.48, 24.59], [-3.33, 3.3, 24.63], [-1.66, 2.74, 25.51], [1.67, 6.24, 25.69], [-1.63, 3.55, 27.29], [-1.62, 5.5, 27.52], [0.07, 6.04, 28.53], [-3.25, 2.77, 28.44], [-2.22, 1.57, 48.93], [-1.19, 6.74, 47.84], [-1.74, 2.32, 46.84], [-0.41, 4.31, 46.72], [-3.82, 2.53, 45.58], [-2.5, 4.5, 45.57], [0.39, 5.66, 44.37], [-2.03, 5.18, 43.43], [-2.03, 1.55, 42.22], [-2.94, 3.84, 41.27], [0.81, 6.28, 40.12], [-0.49, 4.29, 40.0], [-3.76, 2.46, 38.96], [-1.72, 5.92, 38.84], [-1.31, 2.91, 37.68], [-2.22, 5.2, 36.73], [-2.22, 1.56, 35.52], [-1.31, 6.51, 34.49], [-1.31, 2.24, 33.62], [-0.37, 4.26, 33.31], [-1.02, 7.43, 31.86], [-3.12, 3.84, 32.44], [0.45, 5.42, 30.76], [-2.02, 3.89, 30.44], [-8.9, 5.21, 48.93], [2.15, 4.92, 47.84], [-8.42, 5.96, 46.84], [-7.09, 7.94, 46.72], [-0.48, 0.72, 45.58], [0.84, 2.69, 45.57], [-6.29, 9.29, 44.37], [1.31, 3.37, 43.43], [-8.71, 5.18, 42.22], [0.4, 2.02, 41.27], [-5.87, 9.91, 40.12], [-7.17, 7.92, 40.0], [-0.42, 0.64, 38.96], [1.62, 4.1, 38.84], [-7.99, 6.54, 37.68], [1.12, 3.38, 36.73], [-8.9, 5.2, 35.52], [2.04, 4.72, 34.53], [-7.89, 5.95, 33.74], [-7.03, 7.99, 33.44], [-0.59, 0.6, 32.14], [0.9, 2.47, 32.45], [-8.5, 5.67, 30.22], [1.51, 2.99, 30.33], [-5.56, 3.39, 48.93], [-4.53, 8.56, 47.84], [-5.08, 4.14, 46.84], [-3.75, 6.12, 46.72], [-7.16, 4.35, 45.58], [-5.84, 6.32, 45.57], [-2.95, 7.47, 44.37], [-5.37, 7.0, 43.43], [-5.37, 3.36, 42.22], [-6.28, 5.66, 41.27], [-2.53, 8.1, 40.12], [-3.83, 6.11, 40.0], [-7.1, 4.28, 38.96], [-5.06, 7.73, 38.84], [-4.65, 4.72, 37.68], [-5.56, 7.02, 36.73], [-5.56, 3.38, 35.52], [-4.62, 8.43, 34.48], [-5.33, 4.51, 33.7], [-3.76, 5.99, 33.28], [-6.95, 4.64, 32.19], [-5.76, 6.71, 32.03], [-3.14, 6.29, 30.64], [-5.1, 8.17, 30.3]], "relaxed_positions_A": [[-6.68, 10.7, 7.29], [-6.68, 8.67, 7.07], [-5.01, 8.16, 7.91], [-5.01, 6.23, 8.11], [-5.01, 8.95, 9.76], [-8.35, 5.43, 9.93], [-6.68, 6.02, 10.78], [-6.68, 8.19, 10.83], [-6.68, 10.9, 12.86], [-6.68, 8.73, 12.93], [-5.01, 8.17, 13.84], [-5.01, 6.22, 13.94], [-5.01, 8.95, 15.62], [-8.35, 5.44, 15.72], [-6.68, 6.0, 16.62], [-6.68, 8.17, 16.69], [-6.68, 10.9, 18.71], [-6.68, 8.73, 18.78], [-5.01, 8.17, 19.69], [-5.01, 6.22, 19.79], [-5.01, 8.95, 21.46], [-8.35, 5.44, 21.56], [-6.68, 6.0, 22.47], [-6.68, 8.17, 22.54], [3.3, 5.46, 24.55], [-6.69, 8.74, 24.58], [-5.04, 8.13, 25.45], [-5.03, 6.2, 25.67], [-5.11, 8.95, 27.16], [-8.41, 5.43, 27.26], [-6.84, 5.87, 28.38], [-6.71, 8.06, 28.32], [-6.68, 5.25, 7.29], [-3.34, 8.67, 7.07], [-1.67, 8.16, 7.91], [-1.67, 6.23, 8.11], [-5.01, 3.5, 9.76], [-5.01, 5.43, 9.93], [-3.34, 6.02, 10.78], [-3.34, 8.19, 10.83], [-6.68, 5.45, 12.86], [-3.34, 8.73, 12.93], [-1.67, 8.17, 13.84], [-1.67, 6.22, 13.94], [-5.01, 3.5, 15.62], [-5.01, 5.44, 15.72], [-3.34, 6.0, 16.62], [-3.34, 8.17, 16.69], [-6.68, 5.45, 18.71], [-3.34, 8.73, 18.78], [-1.67, 8.17, 19.69], [-1.67, 6.22, 19.79], [-5.01, 3.5, 21.46], [-5.01, 5.44, 21.56], [-3.34, 6.0, 22.47], [-3.34, 8.17, 22.54], [-6.67, 5.42, 24.55], [-3.32, 8.7, 24.64], [-4.97, 2.73, 25.57], [-1.65, 6.24, 25.71], [-4.95, 3.53, 27.41], [-5.05, 5.49, 27.52], [-3.34, 6.1, 28.36], [-3.44, 8.26, 28.2], [-0.0, 5.25, 7.29], [0.0, 3.22, 7.07], [-8.35, 8.16, 7.91], [-8.35, 6.23, 8.11], [1.67, 3.5, 9.76], [1.67, 5.43, 9.93], [0.0, 0.57, 10.78], [0.0, 2.74, 10.83], [0.0, 5.45, 12.86], [0.0, 3.28, 12.93], [-8.35, 8.17, 13.84], [-8.35, 6.22, 13.94], [1.67, 3.5, 15.62], [1.67, 5.44, 15.72], [0.0, 0.55, 16.62], [0.0, 2.72, 16.69], [0.0, 5.45, 18.71], [0.0, 3.28, 18.78], [-8.35, 8.17, 19.69], [-8.35, 6.22, 19.79], [1.67, 3.5, 21.46], [1.67, 5.44, 21.56], [0.0, 0.55, 22.47], [0.0, 2.72, 22.54], [0.0, 5.47, 24.59], [-0.01, 3.3, 24.6], [1.67, 2.74, 25.47], [-8.36, 6.25, 25.54], [1.68, 3.5, 27.23], [1.71, 5.43, 27.48], [0.05, 0.47, 28.39], [0.02, 2.65, 28.3], [-3.34, 5.25, 7.29], [-3.34, 3.22, 7.07], [-1.67, 2.71, 7.91], [1.67, 6.23, 8.11], [-1.67, 3.5, 9.76], [-1.67, 5.43, 9.93], [0.0, 6.02, 10.78], [-3.34, 2.74, 10.83], [-3.34, 5.45, 12.86], [-3.34, 3.28, 12.93], [-1.67, 2.72, 13.84], [1.67, 6.22, 13.94], [-1.67, 3.5, 15.62], [-1.67, 5.44, 15.72], [0.0, 6.0, 16.62], [-3.34, 2.72, 16.69], [-3.34, 5.45, 18.71], [-3.34, 3.28, 18.78], [-1.67, 2.72, 19.69], [1.67, 6.22, 19.79], [-1.67, 3.5, 21.46], [-1.67, 5.44, 21.56], [0.0, 6.0, 22.47], [-3.34, 2.72, 22.54], [-3.32, 5.48, 24.6], [-3.34, 3.3, 24.64], [-1.66, 2.74, 25.53], [1.67, 6.24, 25.69], [-1.63, 3.54, 27.3], [-1.63, 5.49, 27.53], [0.07, 6.02, 28.53], [-3.26, 2.75, 28.46], [-2.2, 1.59, 48.96], [-1.17, 6.76, 47.86], [-1.72, 2.34, 46.86], [-0.39, 4.33, 46.75], [-3.8, 2.55, 45.61], [-2.48, 4.52, 45.59], [0.41, 5.68, 44.4], [-2.01, 5.2, 43.46], [-2.01, 1.57, 42.25], [-2.92, 3.86, 41.3], [0.83, 6.3, 40.14], [-0.47, 4.31, 40.02], [-3.74, 2.48, 38.98], [-1.7, 5.94, 38.86], [-1.29, 2.93, 37.7], [-2.2, 5.22, 36.76], [-2.2, 1.59, 35.54], [-1.3, 6.53, 34.5], [-1.31, 2.28, 33.64], [-0.34, 4.29, 33.31], [-1.09, 7.43, 31.8], [-3.2, 3.8, 32.44], [0.46, 5.44, 30.77], [-2.03, 3.85, 30.48], [-8.88, 5.23, 48.96], [2.17, 4.94, 47.86], [-8.4, 5.98, 46.86], [-7.07, 7.96, 46.75], [-0.46, 0.74, 45.61], [0.86, 2.71, 45.59], [-6.27, 9.31, 44.4], [1.33, 3.39, 43.46], [-8.69, 5.2, 42.25], [0.42, 2.04, 41.3], [-5.85, 9.93, 40.14], [-7.15, 7.94, 40.02], [-0.4, 0.66, 38.98], [1.64, 4.12, 38.86], [-7.97, 6.56, 37.7], [1.14, 3.4, 36.76], [-8.88, 5.22, 35.54], [2.06, 4.74, 34.55], [-7.93, 5.92, 33.71], [-7.03, 7.98, 33.48], [-0.58, 0.63, 32.15], [0.9, 2.49, 32.49], [-8.48, 5.67, 30.22], [1.5, 3.0, 30.34], [-5.54, 3.41, 48.96], [-4.51, 8.58, 47.86], [-5.06, 4.16, 46.86], [-3.73, 6.14, 46.75], [-7.14, 4.37, 45.61], [-5.82, 6.34, 45.59], [-2.93, 7.49, 44.4], [-5.35, 7.02, 43.46], [-5.35, 3.39, 42.25], [-6.26, 5.68, 41.3], [-2.51, 8.12, 40.14], [-3.81, 6.13, 40.02], [-7.08, 4.3, 38.98], [-5.04, 7.75, 38.86], [-4.63, 4.74, 37.7], [-5.54, 7.04, 36.76], [-5.54, 3.4, 35.54], [-4.63, 8.41, 34.55], [-5.33, 4.49, 33.7], [-3.75, 5.98, 33.31], [-6.87, 4.72, 32.14], [-5.71, 6.77, 32.07], [-3.17, 6.23, 30.64], [-5.09, 8.2, 30.32]], "largest_force_eV_per_A": 0.076}, "notes_on_the_results": {"warnings": ["The joined cell has rearranged, moving an atom of Y in YCuS₂ by 2.3 Å, and another search could end elsewhere."]}, "run_times": ["structure search with the learned potential PET-MAD and D3 (200 atoms): 490 s on 16 vCPUs (AMD EPYC).", "r²SCAN+rVV10 potentials and edges of a bulk crystal in our DFT code, 2 runs (8 to 16 atoms): 4 to 5 s each on 16 vCPUs (AMD EPYC).", "HSE06 band edges of a bulk crystal in our DFT code, 2 runs (8 to 16 atoms): 10 to 22 s each on 16 vCPUs (AMD EPYC).", "r²SCAN+rVV10 relaxation of a slab in our DFT code, 5 runs (72 to 200 atoms): 109 to 1,468 s each on 16 vCPUs (Intel Xeon).", "r²SCAN+rVV10 single point of a slab in our DFT code, 5 runs (72 to 200 atoms): 92 to 738 s each on 16 vCPUs (Intel Xeon)."]}